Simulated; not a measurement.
{"formula": "Y3NCl6", "space_group": "P-1", "property": "effective masses", "method": {"name": "r²SCAN without spin–orbit coupling or phonons, as the bare bands' conductivity masses, averaged over each edge's carriers at 300 K", "program": "The DFT code and BoltzTraP2 26.3.1"}, "notes": ["A carrier's mass is the harmonic mean over directions.", "The distance to the next band is the least at one k-point, among the states within 0.1 eV of the edge.", "Coordinates of k are in the reciprocal axes of the conventional cell.", "The remaining notes are on the crystal's structure and ground state.", "The gap of a halide in r²SCAN is typically 25 to 35% too narrow, by our tests."], "caution": "Some of these results are doubtful; see the notes after them.", "values": {"electron_mass_mₑ": 3.9, "electron_masses_by_direction_mₑ": {"at 8° from the normal to the bc plane": 2.6, "at 15° from c": 4.1, "at 20° from the normal to the ac plane": 7.0}, "electron_density_of_states_mass_mₑ": 4.5, "effective_density_of_conduction_states_at_300_K_per_cm3": 2.4e+20, "conduction_bottom_at": "zone-boundary point k = (0.5, 0, 0)", "distance_to_the_next_conduction_band_eV": 0.02, "hole_mass_mₑ": 6.0, "hole_masses_by_direction_mₑ": {"at 10° from [1−10]": 3.1, "at 6° from [111]": 9.6, "at 11° from [11−1]": 12}, "hole_density_of_states_mass_mₑ": 6.5, "effective_density_of_valence_states_at_300_K_per_cm3": 4.2e+20, "valence_top_at": "zone-boundary point k = (0, 0, 0.5)", "distance_to_the_next_valence_band_eV": 0.0}, "structure": {"cell": {"a": 7.031, "b": 8.107, "c": 9.721, "alpha": 76.09, "beta": 70.98, "gamma": 65.71}, "sites": [["Y", "2i", 0.2623, 0.0803, 0.1252], ["Y", "2i", 0.2818, 0.0696, 0.7237], ["Y", "2i", 0.4095, 0.4094, 0.8186], ["N", "2i", 0.4068, 0.1303, 0.8803], ["Cl", "1a", 0, 0, 0], ["Cl", "1c", 0, 0.5, 0], ["Cl", "2i", 0.1652, 0.7607, 0.2879], ["Cl", "2i", 0.1761, 0.7806, 0.7061], ["Cl", "2i", 0.2864, 0.3935, 0.5944], ["Cl", "2i", 0.3025, 0.0813, 0.4093], ["Cl", "2i", 0.4637, 0.3258, 0.1057]], "relaxed_in": "r²SCAN", "starting_structure": "a guess, made by putting other elements into another crystal's structure, and relaxing or resizing it with learned potentials"}, "ground_state": {"method": "r²SCAN", "program": "dft", "energy_above_hull_meV_per_atom": 3, "magnetic_order": "none"}, "notes_on_the_results": {"on_the_method": {"known_error": "We have no test on bands as narrow as its electrons' and holes', whose masses depend strongly on the functional, and whose real carriers often hop as small polarons."}}, "run_times": {"this_property": ["r²SCAN single point with band energies, 5 runs (20 atoms, 24 k-points): from 17 s (bands at 62 k-points) to 53 s (bands at 320 k-points) on 16 vCPUs, summing to 2.6 min.", "r²SCAN single point with band energies (20 atoms, 24 k-points, bands at 1 k-point): 20 s on 4 vCPUs (Intel Xeon).", "BoltzTraP2, band interpolation and Boltzmann transport (20 atoms, 8 bands, 597 irreducible k-points): 6 s on 4 vCPUs (AMD EPYC).", "Together these used 43 vCPU-minutes."]}}